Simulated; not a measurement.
{"formula": "SnMo6Te6", "space_group": "C2/m", "property": "Bader charges", "method": {"name": "r²SCAN+rVV10, with Bader's analysis of the density", "program": "our DFT code", "known_error": "In our tests on over 100 crystals, our DFT code's and VASP's mean charges of an element differed by 0.01 e in the median, and by about 0.3 e at most, in perchlorates, where our DFT code's match a calculation with all the electrons."}, "notes": ["Sites are numbered by element in the order of the structure's list, and are given only where an element's atoms differ by 0.05 e or more.", "A Bader charge is not an oxidation state: in a salt it's usually smaller, and in an alloy it also counts how the atoms share the space.", "Our own script averages the atoms' charges, and gives any maximum of the density on a bond between two like atoms of a non-metal or metalloid to those atoms.", "Electrons between the atoms, as in an electride, count as an atom's unless the density has a maximum there.", "The values leave out spin–orbit coupling."], "caution": "The crystal's structure or ground state is in some doubt; see the notes after the results.", "values": {"mean_charges_e": {"Sn": 0.73, "Mo": 0.46, "Te": -0.58}, "charges_of_unlike_sites_e": {"Mo1": 0.42, "Mo2": 0.47, "Mo3": 0.49, "Te1": -0.55, "Te2": -0.57, "Te3": -0.62}, "mean_basin_volumes_Å3": {"Sn": 25.9, "Mo": 15.3, "Te": 37.3}}, "structure": {"cell": {"a": 17.893, "b": 4.557, "c": 9.273, "beta": 115.29}, "sites": [["Sn", "2a", 0, 0, 0], ["Mo", "4i", 0.1585, 0, 0.3901], ["Mo", "4i", 0.2808, 0, 0.6821], ["Mo", "4i", 0.3123, 0, 0.429], ["Te", "4i", 0.1175, 0, 0.6496], ["Te", "4i", 0.1901, 0, 0.1105], ["Te", "4i", 0.4527, 0, 0.7292]], "relaxed_in": "r²SCAN+rVV10", "starting_structure": "a guess, made by putting other elements into another crystal's structure, and relaxing or resizing it with learned potentials"}, "ground_state": {"method": "r²SCAN+rVV10", "program": "our DFT code", "energy_above_hull_meV_per_atom": 12, "magnetic_order": "none"}, "notes_on_the_results": {"notes": ["The remaining notes are on the crystal's structure and ground state.", "The ground state's bands, in r²SCAN+rVV10, touch or overlap only slightly, and that functional can close a real gap."]}, "run_times": {"this_property": ["Our DFT code, r²SCAN+rVV10 single point with Bader charges (13 atoms, 288 k-points): 25 s on 16 vCPUs (AMD EPYC)."]}}